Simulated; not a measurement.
{"material": "P6₃/mmc GaSe(0001) on P6₁ In₂Se₃(10-10)", "family": "junctions of semiconductors and insulators", "design": {"substrate": "In2Se3", "film": "GaSe P6_3/mmc", "fit": 1}, "method": "One abrupt interface between two stoichiometric slabs in vacuum, at 0 K, with the film strained to the substrate. Indices are on the axes of each space group's standard setting. Each crystal was relaxed beforehand in r²SCAN+rVV10 in VASP. The learned potential PET-MAD ranked its faces and endings, and with D3 chose the arrangement, and but for magnetic metals and some other magnets set the film's thinning and inner displacements and each slab's far face, which DFT holds as they are. r²SCAN+rVV10 in our DFT code (PAW, 480 eV, dipole correction) relaxed up to 6 Å on each side of the interface, and the same atoms of each slab alone, for up to three pairs of endings. The values are those of the pair with the highest work of separation less the cost of its two cuts, which is the potential's less what the bare slabs gain in DFT. Band edges are those of the unstrained bulk crystals in HSE06, plus any spin–orbit shift from r²SCAN in VASP, lined up by the atoms' potentials in each slab's middle, and followed to the interface along any field there.", "check_against_measurements": {"summary": "The valence offsets were compared with published measurements on 103 pairs, whatever face was measured, and the conduction offsets on 40, many of them derived from measured gaps. They were 0.91 and 0.93 eV off (root mean square). Half of the valence offsets were within 0.38 eV, but 19 missed by over 1 eV, and the worst by 3.9 eV. Sorted afterwards, those with a face that is said to be made neutral by a partly filled plane, or with a warning of a field, did no better than predicting no change, and those with a gap of over 6 eV were about 1.2 eV off. The work and the dipole are unchecked. About a fifth of the library was added after this comparison: most of its magnets, ordered alloys and semimetals, every crystal of over 24 atoms, and those with Pr, Nd or a noble gas.", "properties": {"valence offset": {"bar": "missed, with a mean error in a change of 0.92 eV, against a bar of 0.35 and 1.76 for predicting no change", "least_change_taken_as_resolved": "0.95 eV"}, "conduction offset": {"bar": "missed, with a mean error in a change of 0.70 eV, against a bar of 0.35 and 1.42 for predicting no change", "least_change_taken_as_resolved": "0.95 eV"}}}, "warnings": ["Only those faces of In₂Se₃ that have small cells were tried, so it may have one of lower energy.", "Nothing tests how far the two crystals would react in time, or whether this interface could be grown. Other faces, endings or oxygen contents can give very different values."], "substrate": {"formula": "In2Se3", "space_group": "P6_1", "lattice_lengths_A": [7.203, 7.203, 19.316], "face": "(10-10)", "cells_in_the_ending": 1, "outer_planes_before_relaxing": "In₂Se₄, In₂Se₂ at 0.4 Å, Se₃ at 2.0 Å, In₄Se at 2.3 Å", "on_the_relaxed_bare_face": "each element's outermost atom lies at a depth of 0.0 Å for Se and 0.9 Å for In", "hse06_gap_eV": 1.86, "r2scan_rvv10_gap_without_spin_orbit_coupling_eV": 1.48, "spin_orbit_coupling_included": true, "bare_ionisation_energy_eV": 6.31, "bare_electron_affinity_eV": 4.45}, "film": {"formula": "GaSe", "space_group": "P6_3/mmc", "lattice_lengths_A": [3.757, 3.757, 16.024], "face": "(0001)", "cells_in_the_ending": 1, "outer_planes_before_relaxing": "Se, Ga at 1.2 Å", "on_the_relaxed_bare_face": "each element's outermost atom lies at a depth of 0.0 Å for Se and 1.2 Å for Ga", "note": "The lattice lengths are the unstrained crystal's, and the bare levels the strained film's.", "hse06_gap_eV": 1.79, "r2scan_rvv10_gap_without_spin_orbit_coupling_eV": 1.41, "spin_orbit_coupling_included": true, "bare_ionisation_energy_eV": 5.37, "bare_electron_affinity_eV": 3.57}, "fit": "12 cells of GaSe(0001) on 1 of In₂Se₃(10-10), with [11-20] along [1-210], in 139.1 Å² and 264 atoms; the film is strained by −1.1% and −4.2% in the plane and +1.6% along its normal", "values": {"valence_offset_eV": 0.78, "conduction_offset_eV": 0.7, "work_of_separation_J_per_m2": 0.19, "shortest_distance_across_A": 3.55, "interface_dipole_eV": -0.17, "alignment": "staggered (type II), with the lower conduction edge in In₂Se₃ and the higher valence edge in GaSe"}, "standard_errors": {}, "definitions": {"valence_offset_eV": "The film's valence edge less the substrate's.", "conduction_offset_eV": "The film's conduction edge less the substrate's.", "work_of_separation_J_per_m2": "The energy to part the interface into two relaxed slabs, with the film still strained.", "shortest_distance_across_A": "The shortest distance between an atom of the substrate and one of the film.", "interface_dipole_eV": "How far joining raises the film's levels against the substrate's, from where a common vacuum level puts them."}, "search": ["the learned potential PET-MAD, with D3's dispersion, relaxed 32 placings of 2 pairs of endings, and has a work of separation of 0.21 J/m² for this one", "In₂Se₃ ends, before relaxing and in one cell of its face, in In₂Se₄, In₂Se₂ at 0.4 Å, Se₃ at 2.0 Å, In₄Se at 2.3 Å", "GaSe ends, before relaxing and in one cell of its face, in Se, Ga at 1.2 Å"], "other_endings": ["in the same DFT with In₂Se₃ ending in Se₂, In₂Se at 0.5 Å, In₂Se₂ at 2.3 Å, In₂Se₄ at 2.6 Å (the cut goes through a plane of Se₃, and leaves it partly filled, with Se₂), which ranks 0.07 J/m² behind: valence offset +0.15 eV, conduction offset +0.08 eV, dipole −0.38 eV and work of separation 0.14 J/m², with a bare ionisation energy of 5.90 eV for In₂Se₃ and Se–In nearest across (its joined cell's furthest atom, of Se, moved 0.81 Å)"], "bonding": "shortest distance across 3.55 Å (Se–Se, the film's atom first); contacts within 1.17 times their covalent radii and 0.7 Å of both atoms' shortest: none", "structure": {"cell_A": [[7.203, 0.0, 0.0], [0.0, 19.316, 0.0], [0.0, 0.0, 61.44]], "symbols": "Se Se Se In Se In In In Se Se Se Se Se In In In In Se Se Se Se Se In In In Se In Se Se Se Se Se Se In Se In In In Se Se Se Se Se In In In In Se Se Se Se Se In In In Se In Se Se Se Se Se Se In Se In In In Se Se Se Se Se In In In In Se Se Se Se Se In In In Se In Se Se Se Se Se Se In Se In In In Se Se Se Se Se In In In In Se Se Se Se Se In In In Se In Se Se Se Se Ga Ga Se Se Ga Ga Se Se Ga Ga Se Se Ga Ga Se Se Ga Ga Se Se Ga Ga Se Se Ga Ga Se Se Ga Ga Se Se Ga Ga Se Se Ga Ga Se Se Ga Ga Se Se Ga Ga Se Se Ga Ga Se Se Ga Ga Se Se Ga Ga Se Se Ga Ga Se Se Ga Ga Se Se Ga Ga Se Se Ga Ga Se Se Ga Ga Se Se Ga Ga Se Se Ga Ga Se Se Ga Ga Se Se Ga Ga Se Se Ga Ga Se Se Ga Ga Se Se Ga Ga Se Se Ga Ga Se Se Ga Ga Se Se Ga Ga Se Se Ga Ga Se Se Ga Ga Se Se Ga Ga Se Se Ga Ga Se Se Ga Ga Se Se Ga Ga Se", "substrate_atoms": 120, "positions_from_the_learned_potential_A": [[2.48, 18.68, 7.1], [4.63, 10.37, 6.95], [2.42, 6.29, 6.97], [2.98, 3.97, 7.62], [5.3, 15.63, 7.25], [4.66, 0.6, 7.69], [4.36, 12.81, 7.67], [2.75, 16.02, 7.79], [5.07, 2.86, 6.69], [2.02, 13.69, 7.09], [5.8, 6.84, 8.87], [1.23, 9.59, 9.05], [1.25, 2.77, 9.1], [1.19, 6.95, 9.13], [5.76, 9.68, 9.13], [1.43, 19.25, 9.5], [6.25, 16.29, 9.51], [6.12, 12.7, 9.62], [5.99, 19.05, 9.66], [1.54, 16.51, 10.07], [5.13, 3.63, 11.06], [2.16, 12.81, 11.24], [4.76, 6.54, 11.23], [2.56, 3.28, 11.35], [2.27, 10.16, 11.35], [2.17, 6.09, 11.39], [4.66, 13.39, 11.56], [4.6, 16.05, 11.5], [2.92, 0.42, 11.58], [4.71, 9.37, 11.55], [6.08, 18.99, 13.33], [0.73, 10.05, 13.44], [6.27, 6.39, 13.45], [6.08, 3.75, 13.47], [1.41, 15.77, 13.49], [1.29, 0.53, 13.57], [1.05, 12.89, 13.64], [6.03, 16.11, 13.71], [1.4, 3.17, 13.72], [5.69, 13.27, 13.89], [2.24, 6.83, 15.15], [4.87, 9.61, 15.33], [4.67, 2.9, 15.44], [4.79, 6.97, 15.51], [2.23, 9.67, 15.53], [4.98, 0.01, 15.67], [2.41, 16.63, 15.7], [2.53, 12.55, 15.77], [2.33, 19.27, 15.87], [4.96, 16.49, 16.06], [1.51, 3.61, 17.32], [5.8, 12.83, 17.49], [1.17, 6.45, 17.5], [6.15, 3.23, 17.57], [5.92, 10.19, 17.64], [5.79, 6.12, 17.72], [1.12, 13.41, 17.74], [0.93, 16.05, 17.76], [6.48, 0.39, 17.77], [1.12, 9.34, 17.88], [2.48, 18.99, 19.56], [4.33, 10.05, 19.67], [2.67, 6.39, 19.69], [2.48, 3.75, 19.71], [5.01, 15.77, 19.73], [4.89, 0.53, 19.8], [4.65, 12.89, 19.88], [2.43, 16.11, 19.95], [5.0, 3.17, 19.96], [2.09, 13.27, 20.13], [5.84, 6.83, 21.39], [1.27, 9.61, 21.57], [1.07, 2.9, 21.68], [1.19, 6.97, 21.75], [5.83, 9.67, 21.77], [1.38, 0.01, 21.91], [6.01, 16.63, 21.94], [6.14, 12.55, 22.01], [5.93, 19.27, 22.11], [1.36, 16.49, 22.3], [5.12, 3.61, 23.56], [2.2, 12.83, 23.73], [4.77, 6.45, 23.73], [2.55, 3.23, 23.8], [2.31, 10.19, 23.88], [2.19, 6.12, 23.95], [4.72, 13.41, 23.98], [4.53, 16.05, 24.0], [2.87, 0.39, 24.01], [4.73, 9.34, 24.12], [6.1, 19.03, 25.93], [0.72, 10.06, 25.91], [6.1, 6.44, 26.01], [6.2, 3.81, 25.84], [1.46, 15.75, 26.05], [1.35, 0.5, 26.1], [1.07, 12.88, 26.11], [6.07, 16.14, 26.18], [1.45, 3.15, 26.22], [5.71, 13.29, 26.37], [1.97, 6.82, 27.39], [4.8, 9.13, 27.89], [4.61, 3.24, 27.76], [4.33, 5.98, 27.94], [2.25, 9.56, 27.97], [5.11, 19.13, 28.36], [2.41, 16.62, 28.3], [2.44, 12.44, 28.33], [2.43, 19.27, 28.4], [5.02, 16.42, 28.58], [1.57, 4.1, 30.28], [5.69, 12.63, 30.5], [0.75, 6.45, 29.69], [6.36, 3.3, 29.8], [6.09, 10.31, 29.66], [5.43, 5.89, 30.29], [0.71, 13.62, 29.82], [1.22, 15.96, 30.47], [6.17, 0.82, 30.43], [1.07, 9.08, 30.34], [0.92, 7.18, 54.75], [6.32, 6.08, 53.54], [6.33, 6.08, 51.11], [0.92, 7.18, 49.91], [6.34, 6.08, 46.64], [0.94, 7.17, 45.43], [0.93, 7.17, 42.99], [6.33, 6.07, 41.79], [0.92, 7.19, 38.47], [6.33, 6.09, 37.27], [6.31, 6.09, 34.82], [0.92, 7.18, 33.63], [2.72, 10.4, 54.75], [0.92, 9.3, 53.54], [0.92, 9.3, 51.11], [2.72, 10.4, 49.91], [0.94, 9.3, 46.64], [2.74, 10.39, 45.43], [2.73, 10.39, 42.99], [0.93, 9.29, 41.79], [2.73, 10.41, 38.47], [0.93, 9.31, 37.27], [0.93, 9.31, 34.83], [2.73, 10.42, 33.63], [4.52, 7.18, 54.75], [2.72, 6.08, 53.54], [2.72, 6.08, 51.11], [4.52, 7.18, 49.91], [2.74, 6.08, 46.64], [4.54, 7.17, 45.43], [4.53, 7.17, 42.99], [2.73, 6.07, 41.79], [4.53, 7.19, 38.47], [2.72, 6.09, 37.27], [2.73, 6.08, 34.84], [4.51, 7.2, 33.63], [6.32, 10.4, 54.75], [4.52, 9.3, 53.54], [4.53, 9.3, 51.11], [6.33, 10.4, 49.91], [4.54, 9.3, 46.64], [6.34, 10.39, 45.43], [6.33, 10.39, 42.99], [4.53, 9.29, 41.79], [6.33, 10.41, 38.47], [4.53, 9.31, 37.28], [4.52, 9.31, 34.84], [6.32, 10.4, 33.64], [0.92, 13.62, 54.75], [6.32, 12.52, 53.54], [6.33, 12.52, 51.11], [0.92, 13.61, 49.91], [6.34, 12.52, 46.64], [0.94, 13.61, 45.43], [0.93, 13.61, 42.99], [6.33, 12.51, 41.79], [0.92, 13.63, 38.47], [6.33, 12.53, 37.27], [6.31, 12.54, 34.83], [0.92, 13.63, 33.64], [2.72, 16.84, 54.75], [0.92, 15.74, 53.54], [0.92, 15.74, 51.11], [2.72, 16.83, 49.91], [0.94, 15.74, 46.64], [2.74, 16.83, 45.43], [2.73, 16.83, 42.99], [0.93, 15.73, 41.79], [2.73, 16.85, 38.47], [0.92, 15.75, 37.26], [0.92, 15.78, 34.82], [2.74, 16.87, 33.65], [4.52, 13.62, 54.75], [2.72, 12.52, 53.54], [2.72, 12.52, 51.11], [4.52, 13.61, 49.91], [2.74, 12.52, 46.64], [4.54, 13.61, 45.43], [4.53, 13.61, 42.99], [2.73, 12.51, 41.79], [4.53, 13.63, 38.47], [2.72, 12.53, 37.28], [2.72, 12.54, 34.85], [4.51, 13.65, 33.66], [6.32, 16.84, 54.75], [4.52, 15.74, 53.54], [4.53, 15.74, 51.11], [6.33, 16.83, 49.91], [4.54, 15.74, 46.64], [6.34, 16.83, 45.43], [6.33, 16.83, 42.99], [4.53, 15.73, 41.79], [6.33, 16.85, 38.47], [4.53, 15.76, 37.27], [4.53, 15.78, 34.85], [6.32, 16.85, 33.61], [0.92, 0.74, 54.75], [6.32, 18.96, 53.54], [6.33, 18.96, 51.11], [0.92, 0.74, 49.91], [6.34, 18.96, 46.64], [0.94, 0.73, 45.43], [0.93, 0.73, 42.99], [6.33, 18.95, 41.79], [0.92, 0.75, 38.47], [6.33, 18.97, 37.26], [6.33, 18.98, 34.82], [0.93, 0.75, 33.62], [2.72, 3.96, 54.75], [0.92, 2.86, 53.54], [0.92, 2.86, 51.11], [2.72, 3.96, 49.91], [0.94, 2.86, 46.64], [2.74, 3.95, 45.43], [2.73, 3.95, 42.99], [0.93, 2.85, 41.79], [2.73, 3.97, 38.47], [0.92, 2.87, 37.26], [0.94, 2.87, 34.83], [2.75, 3.97, 33.64], [4.52, 0.74, 54.75], [2.72, 18.96, 53.54], [2.72, 18.96, 51.11], [4.52, 0.74, 49.91], [2.74, 18.96, 46.64], [4.54, 0.73, 45.43], [4.53, 0.73, 42.99], [2.73, 18.95, 41.79], [4.53, 0.75, 38.47], [2.72, 18.97, 37.28], [2.72, 18.99, 34.85], [4.51, 0.76, 33.64], [6.32, 3.96, 54.75], [4.52, 2.86, 53.54], [4.53, 2.86, 51.11], [6.33, 3.96, 49.91], [4.54, 2.86, 46.64], [6.34, 3.95, 45.43], [6.33, 3.95, 42.99], [4.53, 2.85, 41.79], [6.33, 3.97, 38.47], [4.53, 2.87, 37.27], [4.53, 2.87, 34.85], [6.33, 3.96, 33.64]], "relaxed_positions_A": [[2.48, 18.68, 7.1], [4.63, 10.37, 6.95], [2.42, 6.29, 6.97], [2.98, 3.97, 7.62], [5.3, 15.63, 7.25], [4.66, 0.6, 7.69], [4.36, 12.81, 7.67], [2.75, 16.02, 7.79], [5.07, 2.86, 6.69], [2.02, 13.69, 7.09], [5.8, 6.84, 8.87], [1.23, 9.59, 9.05], [1.25, 2.77, 9.1], [1.19, 6.95, 9.13], [5.76, 9.68, 9.13], [1.43, 19.25, 9.5], [6.25, 16.29, 9.51], [6.12, 12.7, 9.62], [5.99, 19.05, 9.66], [1.54, 16.51, 10.07], [5.13, 3.63, 11.06], [2.16, 12.81, 11.24], [4.76, 6.54, 11.23], [2.56, 3.28, 11.35], [2.27, 10.16, 11.35], [2.17, 6.09, 11.39], [4.66, 13.39, 11.56], [4.6, 16.05, 11.5], [2.92, 0.42, 11.58], [4.71, 9.37, 11.55], [6.08, 18.99, 13.33], [0.73, 10.05, 13.44], [6.27, 6.39, 13.45], [6.08, 3.75, 13.47], [1.41, 15.77, 13.49], [1.29, 0.53, 13.57], [1.05, 12.89, 13.64], [6.03, 16.11, 13.71], [1.4, 3.17, 13.72], [5.69, 13.27, 13.89], [2.24, 6.83, 15.15], [4.87, 9.61, 15.33], [4.67, 2.9, 15.44], [4.79, 6.97, 15.51], [2.23, 9.67, 15.53], [4.98, 0.01, 15.67], [2.41, 16.63, 15.7], [2.53, 12.55, 15.77], [2.33, 19.27, 15.87], [4.96, 16.49, 16.06], [1.51, 3.61, 17.32], [5.8, 12.83, 17.49], [1.17, 6.45, 17.5], [6.15, 3.23, 17.57], [5.92, 10.19, 17.64], [5.79, 6.12, 17.72], [1.12, 13.41, 17.74], [0.93, 16.05, 17.76], [6.48, 0.39, 17.77], [1.12, 9.34, 17.88], [2.48, 18.99, 19.56], [4.33, 10.05, 19.67], [2.67, 6.39, 19.69], [2.48, 3.75, 19.71], [5.01, 15.77, 19.73], [4.89, 0.53, 19.8], [4.65, 12.89, 19.88], [2.43, 16.11, 19.95], [5.0, 3.17, 19.96], [2.09, 13.27, 20.13], [5.84, 6.83, 21.39], [1.27, 9.61, 21.57], [1.07, 2.9, 21.68], [1.19, 6.97, 21.75], [5.83, 9.67, 21.77], [1.38, 0.01, 21.91], [6.01, 16.63, 21.94], [6.14, 12.55, 22.01], [5.93, 19.27, 22.11], [1.36, 16.49, 22.3], [5.12, 3.61, 23.56], [2.2, 12.83, 23.73], [4.77, 6.45, 23.73], [2.55, 3.23, 23.8], [2.31, 10.19, 23.88], [2.19, 6.12, 23.95], [4.72, 13.41, 23.98], [4.53, 16.05, 24.0], [2.87, 0.39, 24.01], [4.73, 9.34, 24.12], [6.09, 19.03, 25.92], [0.72, 10.06, 25.91], [6.1, 6.43, 26.0], [6.2, 3.8, 25.84], [1.45, 15.75, 26.04], [1.35, 0.49, 26.1], [1.07, 12.87, 26.12], [6.06, 16.14, 26.19], [1.45, 3.15, 26.22], [5.7, 13.28, 26.38], [1.96, 6.83, 27.38], [4.8, 9.12, 27.91], [4.61, 3.24, 27.77], [4.32, 5.99, 27.93], [2.26, 9.57, 27.98], [5.1, 19.13, 28.36], [2.4, 16.62, 28.3], [2.44, 12.45, 28.34], [2.43, 19.26, 28.4], [5.01, 16.42, 28.59], [1.57, 4.09, 30.24], [5.69, 12.63, 30.48], [0.75, 6.44, 29.68], [6.37, 3.3, 29.79], [6.11, 10.31, 29.66], [5.43, 5.9, 30.28], [0.71, 13.62, 29.84], [1.18, 15.98, 30.45], [6.21, 0.81, 30.41], [1.09, 9.08, 30.34], [0.92, 7.18, 54.75], [6.32, 6.09, 53.54], [6.32, 6.09, 51.11], [0.92, 7.18, 49.91], [6.34, 6.08, 46.63], [0.94, 7.18, 45.43], [0.93, 7.18, 42.99], [6.33, 6.08, 41.78], [0.92, 7.19, 38.47], [6.32, 6.1, 37.27], [6.32, 6.09, 34.84], [0.92, 7.18, 33.64], [2.72, 10.4, 54.75], [0.92, 9.31, 53.54], [0.92, 9.31, 51.11], [2.72, 10.4, 49.91], [0.94, 9.3, 46.63], [2.74, 10.4, 45.43], [2.73, 10.4, 42.99], [0.93, 9.3, 41.78], [2.72, 10.41, 38.47], [0.92, 9.32, 37.27], [0.93, 9.31, 34.83], [2.73, 10.42, 33.64], [4.52, 7.18, 54.75], [2.72, 6.09, 53.54], [2.72, 6.09, 51.11], [4.52, 7.18, 49.91], [2.74, 6.08, 46.63], [4.54, 7.18, 45.43], [4.53, 7.18, 42.99], [2.73, 6.08, 41.78], [4.52, 7.19, 38.47], [2.72, 6.1, 37.28], [2.73, 6.09, 34.85], [4.51, 7.2, 33.65], [6.32, 10.4, 54.75], [4.52, 9.31, 53.54], [4.52, 9.31, 51.11], [6.32, 10.4, 49.91], [4.54, 9.3, 46.63], [6.34, 10.4, 45.43], [6.33, 10.4, 42.99], [4.53, 9.3, 41.78], [6.33, 10.41, 38.47], [4.52, 9.32, 37.28], [4.52, 9.32, 34.86], [6.32, 10.4, 33.64], [0.92, 13.62, 54.75], [6.32, 12.53, 53.54], [6.32, 12.53, 51.11], [0.92, 13.62, 49.91], [6.34, 12.52, 46.63], [0.94, 13.62, 45.43], [0.93, 13.62, 42.99], [6.33, 12.52, 41.78], [0.92, 13.63, 38.47], [6.33, 12.54, 37.27], [6.31, 12.55, 34.83], [0.92, 13.64, 33.64], [2.72, 16.84, 54.75], [0.92, 15.75, 53.54], [0.92, 15.74, 51.11], [2.72, 16.84, 49.91], [0.94, 15.74, 46.63], [2.74, 16.84, 45.43], [2.73, 16.83, 42.99], [0.93, 15.74, 41.78], [2.72, 16.85, 38.47], [0.92, 15.76, 37.26], [0.92, 15.78, 34.83], [2.74, 16.87, 33.65], [4.52, 13.62, 54.75], [2.72, 12.53, 53.54], [2.72, 12.53, 51.11], [4.52, 13.62, 49.91], [2.74, 12.52, 46.63], [4.54, 13.62, 45.43], [4.53, 13.62, 42.99], [2.73, 12.52, 41.78], [4.52, 13.63, 38.47], [2.72, 12.54, 37.28], [2.72, 12.55, 34.86], [4.51, 13.66, 33.66], [6.32, 16.84, 54.75], [4.52, 15.75, 53.54], [4.52, 15.74, 51.11], [6.32, 16.84, 49.91], [4.54, 15.74, 46.63], [6.34, 16.84, 45.43], [6.33, 16.83, 42.99], [4.53, 15.74, 41.78], [6.33, 16.85, 38.47], [4.53, 15.76, 37.28], [4.53, 15.79, 34.86], [6.32, 16.86, 33.62], [0.92, 0.74, 54.75], [6.32, 18.97, 53.54], [6.32, 18.96, 51.11], [0.92, 0.74, 49.91], [6.34, 18.96, 46.63], [0.94, 0.74, 45.43], [0.93, 0.74, 42.99], [6.33, 18.96, 41.78], [0.92, 0.76, 38.47], [6.33, 18.98, 37.26], [6.33, 18.99, 34.83], [0.93, 0.76, 33.63], [2.72, 3.96, 54.75], [0.92, 2.87, 53.54], [0.92, 2.87, 51.11], [2.72, 3.96, 49.91], [0.94, 2.86, 46.63], [2.74, 3.96, 45.43], [2.73, 3.96, 42.99], [0.93, 2.86, 41.78], [2.72, 3.97, 38.47], [0.92, 2.88, 37.27], [0.94, 2.87, 34.83], [2.75, 3.97, 33.66], [4.52, 0.74, 54.75], [2.72, 18.97, 53.54], [2.72, 18.96, 51.11], [4.52, 0.74, 49.91], [2.74, 18.96, 46.63], [4.54, 0.74, 45.43], [4.53, 0.74, 42.99], [2.73, 18.96, 41.78], [4.52, 0.76, 38.47], [2.72, 18.98, 37.28], [2.72, 18.99, 34.86], [4.51, 0.76, 33.65], [6.32, 3.96, 54.75], [4.52, 2.87, 53.54], [4.52, 2.87, 51.11], [6.32, 3.96, 49.91], [4.54, 2.86, 46.63], [6.34, 3.96, 45.43], [6.33, 3.96, 42.99], [4.53, 2.86, 41.78], [6.33, 3.97, 38.47], [4.53, 2.88, 37.28], [4.53, 2.87, 34.86], [6.33, 3.96, 33.64]], "largest_force_eV_per_A": 0.043}, "run_times": ["structure search with the learned potential PET-MAD and D3 (264 atoms): 370 s on 16 vCPUs (Intel Xeon).", "r²SCAN+rVV10 potentials and edges of a bulk crystal in our DFT code, 2 runs (8 to 30 atoms): 7 to 32 s each on 16 vCPUs (AMD EPYC, Intel Xeon).", "HSE06 band edges of a bulk crystal in our DFT code (30 atoms): 81 s on 60 vCPUs (Intel Xeon).", "HSE06 band edges of a bulk crystal in our DFT code (8 atoms): 7 s on 16 vCPUs (AMD EPYC).", "r²SCAN+rVV10 relaxation of a slab in our DFT code, 5 runs (120 to 264 atoms): 153 to 1,267 s each on 16 vCPUs (AMD EPYC).", "r²SCAN+rVV10 single point of a slab in our DFT code, 2 runs (264 atoms): 375 to 865 s each on 60 vCPUs (AMD EPYC, Intel Xeon).", "r²SCAN+rVV10 single point of a slab in our DFT code, 3 runs (120 to 144 atoms): 194 to 320 s each on 16 vCPUs (AMD EPYC)."]}